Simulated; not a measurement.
{"film": "amorphous In–Ga oxide (In:Ga = 1:5)", "defect": "one added Cl", "series": "Added Cl atoms in amorphous In–Ga oxide (In:Ga = 1:5), from site to site", "method": "Plane-wave PAW DFT in our DFT code, at the one k-point (¼, ¼, ¼) and at the film's own fixed lattice. r²SCAN found the structures, with the middle of a smooth cutoff at 330 eV in the searches and then at 540 eV. HSE06, DD-PBE0 and HISS are single points at those structures, at 510 eV. DD-PBE0 has 1/ε∞ = 0.298 of exact exchange, by the film's calculated ε∞, and HISS is a double range-separated hybrid. An even number of electrons was relaxed without spin, and then tested for a lower magnetic state in r²SCAN, but not in the hybrids. \"HSE06, relaxed\" is no single point, but has each structure converged again in HSE06. At each charge DFT relaxed starting structures about the site. Where a first round of those gave a form of the wanted sort, with an even number of electrons, a learned potential proposed more. The lowest form of that sort was taken, which needn't be the lowest in the cell. Where hops were searched, it then settled, step by step, into any lower minimum that it reaches with its charge kept, either over less than 0.2 eV or, if that minimum is no hop away, by a way no higher than its lowest hop. The film wasn't annealed about it. Only the ion Cl⁻ was searched, between the film's atoms or in the place of an O that it pushes out. The first starts lay within about 3.5 Å of the chosen O, and were followed wherever they relaxed to. A hop moves the defect by over 1.5 Å, or changes which anions are bonded to each other. It keeps its charge all the way, and in r²SCAN has a barrier back of at least 0.15 eV. Ways on which the charge leaves for a band weren't aimed at, and don't count. A move of under 2.5 Å counts only if the ion both loses a metal and gains one. Changing places with an O was hardly searched. A hop may only cross the void that it's in, and leaving that can take several times as much, so the lowest doesn't show how mobile it is. A hop's barrier is r²SCAN's highest saddle over the start, with no zero-point energy or correction for images. Where it has several, those within 0.1 eV of that one were tested too, and some lower ones, as where its prefactor is large. Its rate adds the waiting time over any of them that lengthens the wait by a quarter or more in some method. An untested one may still be the slowest. A rate is along that one way, and counts no time in any minimum but the start. A hop's end may fall further. A single hop may be undone, so these aren't the activation energies of diffusion. Climbing-image nudged elastic bands (NEBs) ran towards the likeliest neighbouring minima. A saddle was sought at each hump, and any that converged was relaxed down both sides, until saddles, or NEBs with no hump, joined the two ends, or a few rounds had run. The lowest hops found are given, with each sort of end in turn. Rates are from harmonic transition-state theory with quantum modes and no thermal expansion, times Skodje and Truhlar's tunnelling factor for a parabolic barrier. A prefactor is one saddle's rate divided by exp(−barrier/kT), so it includes the zero-point energy, which the barrier leaves out. Every method's rate has r²SCAN's prefactor, in which any other mode within 15 cm⁻¹ of zero counts as 15. The modes are the whole cell's, at the lower cutoff. Structures and charges are r²SCAN's. A way that was still unjoined after a few rounds of NEBs was dropped, unless those put it under every joined hop, in which case more were run. In, Ga and Zn count as bonded to O, F or N within 2.65, 2.35 and 2.5 Å, and to Cl within 0.35 more. Two anions are bonded within 2.1 Å, or 2.3 with Cl. A metal's count of O leaves out an added O₂. Its bond to O is broken or made if it passes that length by 0.15 Å on both sides.", "film's_making": "The film is modelled by 8 cubic, periodic and stoichiometric cells of 180 atoms, with no surface and no hydrogen of their own. A learned potential cooled each from a melt, at 10 K/ps from 1,900 to 700 K, at no pressure. r²SCAN relaxed the cells to zero pressure, though a cube keeps a shear stress of about 1 GPa, and aged them: it put a vacancy (neutral, and +2) or a proton at each O, or a hydride beside each metal atom, relaxed, undid that and relaxed again, and kept any form that was over 0.04 eV lower with no O–O or metal–metal bond. A wider search can still find lower ones. A sputtered or ALD film isn't made so, and its structure may differ.", "known_errors": "At 14 sites of seven such defects in two compositions, r²SCAN's search was repeated with about twice the starts and paths. Two, of F and Cl in an O's place, found lower starts and hadn't ended. Of the others' 14 lowest barriers, eight stayed within 0.05 eV, and six fell, by 3 to 23%, so a lower hop is often missed. Converged again in cells four times as large, in r²SCAN at the lower cutoff, 13 barriers moved by 0.06 eV (root mean square; 4% of their mean), and one of them by about 20%. Another, which moves 26 atoms, didn't converge there. At the same structures, 94 r²SCAN barriers, none of them O₂'s, differed in VASP by 0.05 eV (root mean square; 4% of their mean), and the oxide ion's by 9%. Against the RPA at the same structures, 131 barriers of F, Cl, N₂ and the oxide ion differed by 8% in r²SCAN, 4% in HSE06, 5% in DD-PBE0 and 14% in HISS (root mean squares, over their mean of 1.3 eV). These defects' prefactors weren't tested, and nor was the harmonic approximation.", "lab_check": "We know of no measured barrier or rate that is surely this defect's, so these values are unchecked.", "cell": {"atoms": "In12 Ga60 O108", "side_Å": 13.06, "film's_density_g/cm³": 5.5}, "site": "cell 3, site 95, an O that was chosen at random, apart from its cell's others", "charges": [{"charge": "−1", "start": {"it_is": "a chloride ion", "its_anions": [{"atom": "Cl", "its_metals_(and_how_many_O_each_has)": "Ga at 2.51 Å (4 O), In at 2.64 Å (4 O)", "Bader_charge_e": -0.7}]}, "search": "21 relaxations at neighbouring places, 25 NEBs and 26 saddles, some of which may be the same", "hops": [{"hop": "Cl moves to another place", "its_move_Å": 3.66, "its_metals": {"kept": "none", "lost": "InGa", "gained": "Ga2"}, "saddles_on_the_way": 1, "film's_change": {"furthest_move": "Cl by 3.66 Å", "move_over_0.5_Å": "1 Cl and 4 O", "bonds_made": "1 Ga–O"}, "saddle": {"its_unstable_mode_moves_most": "Cl", "its_anions": [{"atom": "Cl", "its_metals_(and_how_many_O_each_has)": "Ga at 2.25 Å (4 O)", "Bader_charge_e": -0.68}], "atoms_within_3.5_Å_of_the_moving_Cl_xyz": "Cl 0.00 0.00 0.00; Ga -0.07 1.55 -1.63; O 0.50 -1.83 1.73; O 0.29 0.00 -2.75; Ga -0.78 -0.80 2.58; O -1.53 2.33 -0.60; Ga -0.76 -1.50 -2.39; O -1.34 -2.44 -0.91; O 0.00 1.13 2.71; O 1.53 2.32 -1.11; O -2.42 -0.02 2.20; In -2.50 1.80 1.11; Ga -0.52 -3.20 0.75; Ga 2.24 -1.54 2.13; Ga 1.70 1.91 2.36", "imaginary_wavenumber_cm⁻¹": 65}, "end": {"it_is": "a chloride ion", "its_anions": [{"atom": "Cl", "its_metals_(and_how_many_O_each_has)": "Ga at 2.45 Å (4 O), Ga at 2.46 Å (4 O)", "Bader_charge_e": -0.69}]}, "end_over_the_start_eV": {"r²SCAN": 0.65, "HSE06": 0.7, "DD-PBE0": 0.75, "HISS": 0.89, "HSE06, relaxed": 0.7}, "barrier_eV": {"r²SCAN": 1.02, "HSE06": 1.04, "DD-PBE0": 1.05, "HISS": 1.1, "HSE06, relaxed": 1.04}, "barrier's_range_across_methods": {"eV": 0.08, "percent_of_their_mean": 7}, "zero-point_change_eV": -0.01, "rates": {"100 °C": {"prefactor_THz": 2.6, "log10_of_the_rate_per_second": {"r²SCAN": -1.3, "HSE06": -1.6, "DD-PBE0": -1.8, "HISS": -2.4, "HSE06, relaxed": -1.6}, "range_in_decades": 1.0}, "250 °C": {"prefactor_THz": 2.5, "log10_of_the_rate_per_second": {"r²SCAN": 2.6, "HSE06": 2.4, "DD-PBE0": 2.3, "HISS": 1.8, "HSE06, relaxed": 2.4}, "range_in_decades": 0.7}, "400 °C": {"prefactor_THz": 2.4, "log10_of_the_rate_per_second": {"r²SCAN": 4.8, "HSE06": 4.6, "DD-PBE0": 4.5, "HISS": 4.2, "HSE06, relaxed": 4.6}, "range_in_decades": 0.6}}}, {"hop": "Cl moves to another place", "its_move_Å": 4.3, "its_metals": {"kept": "none", "lost": "InGa", "gained": "Ga2"}, "saddles_on_the_way": 2, "film's_change": {"furthest_move": "Cl by 4.30 Å", "move_over_0.5_Å": "1 Cl and 4 O", "bonds_broken": "1 Ga–O", "bonds_made": "1 Ga–O"}, "saddle": {"its_unstable_mode_moves_most": "Cl", "its_anions": [{"atom": "Cl", "its_metals_(and_how_many_O_each_has)": "Ga at 2.18 Å (4 O), Ga at 2.30 Å (3 O)", "Bader_charge_e": -0.61}], "atoms_within_3.5_Å_of_the_moving_Cl_xyz": "Cl 0.00 0.00 0.00; Ga -2.16 0.24 0.11; Ga 1.02 -1.06 -1.77; O -1.67 1.06 1.92; O 2.18 0.03 1.72; O 1.96 -1.93 -0.51; O 2.25 0.36 -1.72; O -2.26 -0.45 -1.69; Ga 2.94 -0.24 0.03; O 0.78 2.80 1.47; Ga 1.17 -0.88 2.92; O -2.60 1.91 -0.64; O 0.01 -1.33 -3.22", "imaginary_wavenumber_cm⁻¹": 80}, "end": {"it_is": "a chloride ion", "its_anions": [{"atom": "Cl", "its_metals_(and_how_many_O_each_has)": "Ga at 2.24 Å (4 O), Ga at 2.31 Å (3 O)", "Bader_charge_e": -0.59}]}, "end_over_the_start_eV": {"r²SCAN": 0.76, "HSE06": 0.79, "DD-PBE0": 0.8, "HISS": 0.88, "HSE06, relaxed": 0.79}, "barrier_eV": {"r²SCAN": 1.23, "HSE06": 1.27, "DD-PBE0": 1.28, "HISS": 1.35, "HSE06, relaxed": 1.28}, "barrier's_range_across_methods": {"eV": 0.13, "percent_of_their_mean": 10}, "zero-point_change_eV": -0.01, "rates": {"100 °C": {"prefactor_THz": 0.81, "log10_of_the_rate_per_second": {"r²SCAN": -4.7, "HSE06": -5.2, "DD-PBE0": -5.4, "HISS": -6.4, "HSE06, relaxed": -5.3}, "range_in_decades": 1.7}, "250 °C": {"prefactor_THz": 0.73, "log10_of_the_rate_per_second": {"r²SCAN": 0.0, "HSE06": -0.4, "DD-PBE0": -0.5, "HISS": -1.2, "HSE06, relaxed": -0.4}, "range_in_decades": 1.2}, "400 °C": {"prefactor_THz": 0.7, "log10_of_the_rate_per_second": {"r²SCAN": 2.6, "HSE06": 2.3, "DD-PBE0": 2.3, "HISS": 1.7, "HSE06, relaxed": 2.3}, "range_in_decades": 0.9}}}], "barriers_of_the_other_hops_that_were_found,_in_r²SCAN_at_the_lower_cutoff_eV": [1.27, 2.16, 3.01]}], "note_on_the_runs": "A run of rough relaxations has up to four, with the time of all and the steps of the longest.", "run_times": ["rough r²SCAN relaxations of a search, in our DFT code, 6 runs (181 atoms): 351 to 1,103 s each on 4 vCPUs (AMD EPYC, AMD EPYC 9755, Intel Xeon).", "rough r²SCAN bands, with their saddles and descents, in our DFT code, 25 runs (181 atoms): 438 to 5,517 s each on 4 vCPUs (AMD EPYC, AMD EPYC 9755, Intel Xeon).", "r²SCAN saddle search and single point, in our DFT code, 2 runs (181 atoms): 347 to 372 s each on 8 vCPUs (AMD EPYC 9755, Intel Xeon).", "single points in HSE06, DD-PBE0, HISS, with the search for lower states, in our DFT code, 4 runs (181 atoms): 40 to 41 s each on one H100.", "HSE06 saddle search and single point, in our DFT code, 2 runs (181 atoms): 29 to 31 s each on one H100.", "r²SCAN relaxation and single point, in our DFT code, 2 runs (181 atoms): 231 to 523 s each on 8 vCPUs (AMD EPYC, Intel Xeon).", "HSE06 relaxation and single point, in our DFT code, 2 runs (181 atoms): 23 s each on one H100.", "the whole cell's rough r²SCAN force constants, by finite differences, in our DFT code, 3 runs (181 atoms): 189 to 191 s each on one H100."]}